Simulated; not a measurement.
{"material": "P6₃/mmc CuScO₂(11-20) on F-43m SiGe(110)", "family": "junctions of semiconductors and insulators", "design": {"substrate": "SiGe", "film": "CuScO2", "fit": 1}, "method": "One abrupt interface between two stoichiometric slabs in vacuum, at 0 K, with the film strained to the substrate. Indices are on the axes of each space group's standard setting. Each crystal was relaxed beforehand in r²SCAN+rVV10 in VASP. The learned potential PET-MAD ranked its faces and endings, and with D3 chose the arrangement, and but for magnetic metals and some other magnets set the film's thinning and inner displacements and each slab's far face, which DFT holds as they are. r²SCAN+rVV10 in our DFT code (PAW, 480 eV, dipole correction) relaxed up to 6 Å on each side of the interface, and the same atoms of each slab alone, for up to three pairs of endings. The values are those of the pair with the highest work of separation less the cost of its two cuts, which is the potential's less what the bare slabs gain in DFT. Band edges are those of the unstrained bulk crystals in HSE06, plus any spin–orbit shift from r²SCAN in VASP, lined up by the atoms' potentials in each slab's middle, and followed to the interface along any field there.", "check_against_measurements": {"summary": "The valence offsets were compared with published measurements on 103 pairs, whatever face was measured, and the conduction offsets on 40, many of them derived from measured gaps. They were 0.91 and 0.93 eV off (root mean square). Half of the valence offsets were within 0.38 eV, but 19 missed by over 1 eV, and the worst by 3.9 eV. Sorted afterwards, those with a face that is said to be made neutral by a partly filled plane, or with a warning of a field, did no better than predicting no change, and those with a gap of over 6 eV were about 1.2 eV off. The work and the dipole are unchecked. About a fifth of the library was added after this comparison: most of its magnets, ordered alloys and semimetals, every crystal of over 24 atoms, and those with Pr, Nd or a noble gas.", "properties": {"valence offset": {"bar": "missed, with a mean error in a change of 0.92 eV, against a bar of 0.35 and 1.76 for predicting no change", "least_change_taken_as_resolved": "0.95 eV"}, "conduction offset": {"bar": "missed, with a mean error in a change of 0.70 eV, against a bar of 0.35 and 1.42 for predicting no change", "least_change_taken_as_resolved": "0.95 eV"}}}, "known_limit": "Our DFT code often warns that a k-mesh, which is shifted off Γ, lacks the crystal's symmetry. For 107 bulk crystals with that warning, the HSE06 gaps were within 0.1 eV of VASP's. Its effect on the slabs is untested.", "warnings": ["Nothing tests how far the two crystals would react in time, or whether this interface could be grown. Other faces, endings or oxygen contents can give very different values."], "caution": "Some of these results are doubtful; see the notes after them.", "substrate": {"formula": "SiGe", "space_group": "F-43m", "lattice_lengths_A": [5.53, 5.53, 5.53], "face": "(110)", "cells_in_the_ending": 1, "outer_planes_before_relaxing": "SiGe, SiGe at 2.0 Å", "on_the_relaxed_bare_face": "each element's outermost atom lies at a depth of 0.0 Å for Ge and 0.8 Å for Si", "hse06_gap_eV": 1.01, "r2scan_rvv10_gap_without_spin_orbit_coupling_eV": 0.72, "spin_orbit_coupling_included": true, "bare_ionisation_energy_eV": 5.11, "bare_electron_affinity_eV": 4.1}, "film": {"formula": "CuScO2", "space_group": "P6_3/mmc", "lattice_lengths_A": [3.212, 3.212, 11.378], "face": "(11-20)", "cells_in_the_ending": 1, "outer_planes_before_relaxing": "Cu₂Sc₂O₄, Cu₂Sc₂O₄ at 1.6 Å", "on_the_relaxed_bare_face": "each element's outermost atom lies at a depth of 0.0 Å for O, 0.1 Å for Sc and 0.1 Å for Cu", "note": "The lattice lengths are the unstrained crystal's, and the bare levels the strained film's.", "hse06_gap_eV": 3.65, "r2scan_rvv10_gap_without_spin_orbit_coupling_eV": 2.55, "spin_orbit_coupling_included": true, "bare_ionisation_energy_eV": 4.75, "bare_electron_affinity_eV": 1.1}, "fit": "1 cell of CuScO₂(11-20) on 3 of SiGe(110), with [1-100] along [001], in 64.9 Å² and 174 atoms; the film is strained by +3.1% and −0.6% in the plane and −1.0% along its normal", "values": {"valence_offset_eV": -0.99, "conduction_offset_eV": 1.66, "work_of_separation_J_per_m2": 1.32, "shortest_distance_across_A": 1.68, "interface_dipole_eV": -1.34, "alignment": "straddling (type I), with the lower conduction edge in SiGe and the higher valence edge in SiGe"}, "standard_errors": {}, "definitions": {"valence_offset_eV": "The film's valence edge less the substrate's.", "conduction_offset_eV": "The film's conduction edge less the substrate's.", "work_of_separation_J_per_m2": "The energy to part the interface into two relaxed slabs, with the film still strained.", "shortest_distance_across_A": "The shortest distance between an atom of the substrate and one of the film.", "interface_dipole_eV": "How far joining raises the film's levels against the substrate's, from where a common vacuum level puts them."}, "search": ["the learned potential PET-MAD, with D3's dispersion, relaxed 32 placings, and has a work of separation of 1.51 J/m² for this one", "SiGe ends, before relaxing and in one cell of its face, in SiGe, SiGe at 2.0 Å", "CuScO₂ ends, before relaxing and in one cell of its face, in Cu₂Sc₂O₄, Cu₂Sc₂O₄ at 1.6 Å", "the far face of SiGe, away from the interface, is capped with hydrogen, which the count of atoms includes"], "other_endings": [], "bonding": "shortest distance across 1.68 Å (O–Si, the film's atom first); contacts within 1.17 times their covalent radii and 0.7 Å of both atoms' shortest: O–Si 3.1 per nm² at 1.68 Å, O–Ge 3.1 per nm² at 1.94 Å, Cu–Si 3.1 per nm² at 2.32–2.84 Å, Cu–Ge 3.1 per nm² at 2.61–2.75 Å", "structure": {"cell_A": [[0.0, 5.53, 0.0], [-11.732, 0.0, 0.0], [0.0, 0.0, 56.0]], "symbols": "Ge Si Ge Si Ge Si Ge Si Ge Si Ge Si Ge Si Ge Si Ge Si Ge Si Ge Si Ge Si H H Ge Si Ge Si Ge Si Ge Si Ge Si Ge Si Ge Si Ge Si Ge Si Ge Si Ge Si Ge Si H H Ge Si Ge Si Ge Si Ge Si Ge Si Ge Si Ge Si Ge Si Ge Si Ge Si Ge Si Ge Si H H Cu Cu Sc Sc O O O O Cu Cu Sc Sc O O O O Cu Cu Sc Sc O O O O Cu Cu Sc Sc O O O O Cu Cu Sc Sc O O O O Cu Cu Sc Sc O O O O Cu Cu Sc Sc O O O O Cu Cu Sc Sc O O O O Cu Cu Sc Sc O O O O Cu Cu Sc Sc O O O O Cu Cu Sc Sc O O O O Cu Cu Sc Sc O O O O", "substrate_atoms": 78, "positions_from_the_learned_potential_A": [[-5.86, 2.75, 8.43], [-3.9, 1.4, 8.41], [-7.81, 0.0, 10.35], [-5.86, 4.15, 10.34], [-5.86, 2.77, 12.3], [-7.82, 1.38, 12.3], [-7.82, 0.0, 14.25], [-5.87, 4.15, 14.25], [-5.87, 2.77, 16.21], [-7.82, 1.38, 16.21], [-7.82, 5.53, 18.16], [-5.87, 4.15, 18.16], [-5.87, 2.77, 20.12], [-7.82, 1.38, 20.12], [-7.82, 0.0, 22.08], [-5.87, 4.15, 22.08], [-5.87, 2.77, 24.03], [-7.82, 1.38, 24.03], [-7.82, 5.5, 25.97], [-5.86, 4.13, 26.0], [-5.91, 2.77, 27.97], [-7.83, 1.4, 27.87], [-7.82, 0.38, 29.99], [-6.01, 4.36, 29.79], [-5.86, 3.64, 7.17], [-3.9, 0.52, 7.2], [-1.95, 2.75, 8.43], [-11.72, 1.4, 8.41], [-3.9, 0.0, 10.35], [-1.95, 4.15, 10.34], [-1.95, 2.77, 12.3], [-3.91, 1.38, 12.3], [-3.91, 0.0, 14.25], [-1.96, 4.15, 14.25], [-1.96, 2.77, 16.21], [-3.91, 1.38, 16.21], [-3.91, 5.53, 18.16], [-1.96, 4.15, 18.16], [-1.96, 2.77, 20.12], [-3.91, 1.38, 20.12], [-3.91, 0.0, 22.08], [-1.96, 4.15, 22.08], [-1.96, 2.77, 24.03], [-3.91, 1.38, 24.03], [-3.93, 0.01, 25.99], [-1.96, 4.18, 25.97], [-1.96, 2.72, 27.85], [-3.92, 1.41, 27.93], [-3.81, 5.25, 29.64], [-1.96, 3.75, 29.97], [-1.95, 3.64, 7.17], [-11.72, 0.52, 7.2], [-9.77, 2.75, 8.43], [-7.81, 1.4, 8.41], [-11.72, 0.0, 10.35], [-9.77, 4.15, 10.34], [-9.77, 2.77, 12.3], [-11.73, 1.38, 12.3], [0.0, 0.0, 14.25], [-9.78, 4.15, 14.25], [-9.78, 2.77, 16.21], [0.0, 1.38, 16.21], [0.0, 5.53, 18.16], [-9.78, 4.15, 18.16], [-9.78, 2.77, 20.12], [0.0, 1.38, 20.12], [0.0, 0.0, 22.08], [-9.78, 4.15, 22.08], [-9.78, 2.77, 24.03], [0.0, 1.38, 24.03], [-11.71, 0.01, 25.99], [-9.79, 4.14, 25.99], [-9.74, 2.77, 27.97], [-0.0, 1.41, 27.93], [-0.11, 5.26, 29.64], [-9.63, 4.36, 29.79], [-9.77, 3.64, 7.17], [-7.81, 0.52, 7.2], [-1.95, 3.19, 48.66], [-7.81, 1.03, 48.67], [-4.88, 4.87, 48.75], [-10.75, 4.87, 48.75], [-3.78, 3.19, 48.83], [-5.98, 1.02, 48.83], [-9.64, 1.02, 48.82], [-0.12, 3.19, 48.83], [-1.95, 0.21, 47.27], [-7.82, 4.01, 47.26], [-4.88, 2.1, 47.45], [-10.74, 2.11, 47.45], [-3.81, 0.27, 47.34], [-5.96, 3.94, 47.35], [-9.67, 3.95, 47.34], [-0.09, 0.27, 47.35], [-1.95, 3.04, 45.78], [-7.82, 1.17, 45.78], [-4.88, 4.87, 45.71], [-10.75, 4.87, 45.71], [-3.83, 3.03, 45.76], [-5.94, 1.18, 45.76], [-9.69, 1.18, 45.75], [-0.08, 3.03, 45.76], [-1.95, 0.27, 44.18], [-7.82, 3.96, 44.18], [-4.88, 2.1, 44.19], [-10.75, 2.11, 44.19], [-3.82, 0.26, 44.19], [-5.95, 3.94, 44.19], [-9.69, 3.95, 44.19], [-0.08, 0.26, 44.19], [-1.95, 3.04, 42.59], [-7.82, 1.19, 42.59], [-4.88, 4.87, 42.6], [-10.75, 4.87, 42.6], [-3.82, 3.03, 42.6], [-5.95, 1.18, 42.6], [-9.69, 1.19, 42.6], [-0.08, 3.03, 42.6], [-1.95, 0.27, 41.0], [-7.82, 3.96, 41.0], [-4.88, 2.1, 41.01], [-10.75, 2.11, 41.01], [-3.82, 0.26, 41.0], [-5.95, 3.94, 41.01], [-9.69, 3.95, 41.01], [-0.08, 0.26, 41.01], [-1.95, 3.04, 39.41], [-7.82, 1.19, 39.41], [-4.88, 4.87, 39.41], [-10.75, 4.87, 39.41], [-3.82, 3.03, 39.41], [-5.95, 1.18, 39.42], [-9.69, 1.19, 39.41], [-0.08, 3.03, 39.42], [-1.95, 0.27, 37.82], [-7.82, 3.96, 37.82], [-4.88, 2.1, 37.82], [-10.75, 2.11, 37.82], [-3.82, 0.26, 37.82], [-5.95, 3.94, 37.82], [-9.69, 3.95, 37.82], [-0.08, 0.26, 37.82], [-1.95, 3.03, 36.33], [-7.82, 1.17, 36.33], [-4.88, 4.87, 36.28], [-10.76, 4.87, 36.28], [-3.82, 3.03, 36.22], [-5.95, 1.17, 36.22], [-9.69, 1.18, 36.22], [-0.08, 3.03, 36.22], [-1.95, 0.25, 34.61], [-7.82, 3.96, 34.58], [-4.89, 2.1, 34.7], [-10.74, 2.11, 34.7], [-3.82, 0.25, 34.63], [-5.96, 3.95, 34.62], [-9.68, 3.95, 34.62], [-0.08, 0.26, 34.63], [-1.95, 3.12, 32.16], [-7.82, 1.07, 32.29], [-4.88, 4.87, 33.12], [-10.76, 4.88, 33.12], [-3.82, 3.04, 33.07], [-5.9, 1.19, 33.02], [-9.74, 1.19, 33.02], [-0.09, 3.05, 33.07], [-1.96, 0.42, 31.92], [-7.82, 3.74, 32.0], [-4.78, 2.09, 31.64], [-10.87, 2.1, 31.64], [-3.8, 0.32, 31.48], [-5.95, 3.8, 31.42], [-9.7, 3.8, 31.42], [-0.11, 0.32, 31.49]], "relaxed_positions_A": [[-5.86, 2.75, 8.43], [-3.9, 1.4, 8.41], [-7.81, 0.0, 10.35], [-5.86, 4.15, 10.34], [-5.86, 2.77, 12.3], [-7.82, 1.38, 12.3], [-7.82, 0.0, 14.25], [-5.87, 4.15, 14.25], [-5.87, 2.77, 16.21], [-7.82, 1.38, 16.21], [-7.82, 5.53, 18.16], [-5.87, 4.15, 18.16], [-5.87, 2.77, 20.12], [-7.82, 1.38, 20.12], [-7.82, 0.0, 22.08], [-5.87, 4.15, 22.08], [-5.87, 2.77, 24.03], [-7.82, 1.38, 24.03], [-7.82, 5.52, 25.97], [-5.87, 4.14, 25.98], [-5.93, 2.78, 27.95], [-7.82, 1.34, 27.93], [-7.82, 0.44, 30.15], [-6.04, 4.36, 29.77], [-5.86, 3.64, 7.17], [-3.9, 0.52, 7.2], [-1.95, 2.75, 8.43], [-11.72, 1.4, 8.41], [-3.9, 0.0, 10.35], [-1.95, 4.15, 10.34], [-1.95, 2.77, 12.3], [-3.91, 1.38, 12.3], [-3.91, 0.0, 14.25], [-1.96, 4.15, 14.25], [-1.96, 2.77, 16.21], [-3.91, 1.38, 16.21], [-3.91, 5.53, 18.16], [-1.96, 4.15, 18.16], [-1.96, 2.77, 20.12], [-3.91, 1.38, 20.12], [-3.91, 0.0, 22.08], [-1.96, 4.15, 22.08], [-1.96, 2.77, 24.03], [-3.91, 1.38, 24.03], [-3.93, 0.0, 25.99], [-1.95, 4.18, 25.97], [-1.96, 2.73, 27.85], [-3.91, 1.41, 27.95], [-3.83, 5.24, 29.66], [-1.95, 3.77, 29.99], [-1.95, 3.64, 7.17], [-11.72, 0.52, 7.2], [-9.77, 2.75, 8.43], [-7.81, 1.4, 8.41], [-11.72, 0.0, 10.35], [-9.77, 4.15, 10.34], [-9.77, 2.77, 12.3], [-11.73, 1.38, 12.3], [0.0, 0.0, 14.25], [-9.78, 4.15, 14.25], [-9.78, 2.77, 16.21], [0.0, 1.38, 16.21], [0.0, 5.53, 18.16], [-9.78, 4.15, 18.16], [-9.78, 2.77, 20.12], [0.0, 1.38, 20.12], [0.0, 0.0, 22.08], [-9.78, 4.15, 22.08], [-9.78, 2.77, 24.03], [0.0, 1.38, 24.03], [-11.71, 0.0, 25.99], [-9.77, 4.14, 25.98], [-9.71, 2.78, 27.95], [0.0, 1.41, 27.95], [-0.08, 5.24, 29.66], [-9.6, 4.36, 29.77], [-9.77, 3.64, 7.17], [-7.81, 0.52, 7.2], [-1.95, 3.19, 48.71], [-7.82, 1.03, 48.72], [-4.88, 4.87, 48.8], [-10.75, 4.87, 48.8], [-3.78, 3.19, 48.88], [-5.98, 1.02, 48.88], [-9.65, 1.02, 48.87], [-0.12, 3.19, 48.87], [-1.95, 0.21, 47.32], [-7.82, 4.01, 47.31], [-4.89, 2.1, 47.5], [-10.75, 2.11, 47.5], [-3.81, 0.26, 47.39], [-5.96, 3.94, 47.39], [-9.67, 3.94, 47.39], [-0.1, 0.27, 47.4], [-1.95, 3.04, 45.83], [-7.82, 1.17, 45.83], [-4.89, 4.87, 45.76], [-10.75, 4.87, 45.76], [-3.83, 3.03, 45.8], [-5.94, 1.18, 45.81], [-9.7, 1.18, 45.8], [-0.08, 3.03, 45.81], [-1.95, 0.27, 44.23], [-7.82, 3.96, 44.23], [-4.89, 2.1, 44.24], [-10.75, 2.11, 44.24], [-3.82, 0.26, 44.24], [-5.95, 3.94, 44.24], [-9.69, 3.95, 44.24], [-0.09, 0.26, 44.24], [-1.95, 3.04, 42.64], [-7.82, 1.19, 42.64], [-4.89, 4.87, 42.65], [-10.75, 4.87, 42.65], [-3.82, 3.03, 42.65], [-5.95, 1.18, 42.65], [-9.69, 1.19, 42.65], [-0.09, 3.03, 42.65], [-1.95, 0.27, 41.05], [-7.82, 3.96, 41.05], [-4.89, 2.1, 41.06], [-10.75, 2.11, 41.05], [-3.82, 0.26, 41.05], [-5.95, 3.94, 41.06], [-9.69, 3.95, 41.05], [-0.09, 0.26, 41.06], [-1.95, 3.04, 39.46], [-7.82, 1.19, 39.46], [-4.89, 4.87, 39.46], [-10.75, 4.87, 39.46], [-3.82, 3.03, 39.46], [-5.95, 1.18, 39.47], [-9.69, 1.19, 39.46], [-0.09, 3.03, 39.46], [-1.95, 0.27, 37.87], [-7.82, 3.96, 37.87], [-4.89, 2.1, 37.87], [-10.75, 2.11, 37.87], [-3.82, 0.26, 37.87], [-5.95, 3.94, 37.87], [-9.69, 3.95, 37.87], [-0.09, 0.26, 37.87], [-1.95, 3.03, 36.41], [-7.82, 1.12, 36.28], [-4.86, 4.87, 36.28], [-10.78, 4.87, 36.28], [-3.79, 3.02, 36.33], [-5.95, 1.17, 36.27], [-9.69, 1.18, 36.27], [-0.12, 3.02, 36.33], [-1.96, 0.2, 34.6], [-7.82, 4.28, 34.43], [-4.82, 2.11, 34.73], [-10.82, 2.12, 34.73], [-3.82, 0.24, 34.63], [-5.9, 3.91, 34.78], [-9.74, 3.91, 34.78], [-0.09, 0.24, 34.63], [-1.96, 3.17, 32.22], [-7.82, 0.75, 32.74], [-5.17, 4.86, 33.13], [-10.47, 4.86, 33.13], [-3.79, 3.12, 33.13], [-5.84, 1.3, 33.07], [-9.8, 1.3, 33.07], [-0.12, 3.12, 33.13], [-1.95, 0.35, 31.88], [-7.82, 4.01, 32.09], [-4.67, 2.1, 31.7], [-10.98, 2.1, 31.7], [-3.81, 0.28, 31.51], [-5.85, 3.67, 31.28], [-9.79, 3.67, 31.28], [-0.1, 0.28, 31.51]], "largest_force_eV_per_A": 0.174}, "notes_on_the_results": {"warnings": ["Alone, the slab of SiGe has states deep in its gap, as a face that isn't fully reconstructed does. Its bare levels, the dipole and the work may therefore be far from a real surface's, and so may the line-up where the crystals hardly bond."]}, "run_times": ["structure search with the learned potential PET-MAD and D3 (174 atoms): 590 s on 16 vCPUs (AMD EPYC).", "r²SCAN+rVV10 potentials and edges of a bulk crystal in our DFT code, 2 runs (2 to 8 atoms): 3 to 4 s each on 16 vCPUs (AMD EPYC).", "HSE06 band edges of a bulk crystal in our DFT code, 2 runs (2 to 8 atoms): 4 to 6 s each on 16 vCPUs (AMD EPYC).", "r²SCAN+rVV10 relaxation of a slab in our DFT code, 3 runs (78 to 174 atoms): 107 to 2,903 s each on 16 vCPUs (AMD EPYC).", "r²SCAN+rVV10 single point of a slab in our DFT code, 3 runs (78 to 174 atoms): 32 to 256 s each on 16 vCPUs (AMD EPYC)."]}